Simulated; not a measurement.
{"formula": "La5Sn2Sb", "space_group": "I4/mcm", "property": "magnetic ground state among collinear orders", "method": {"name": "r²SCAN", "program": "dft", "known_error": "On metals with no moment on V to Ni or in an f shell in our tests, it told rightly whether a magnet has a net moment or is an antiferromagnet in 4 of 7, gave moments to 7 of 18 that have no magnetic order, and made weak magnets' moments several times too large. Its competing phases and elements may have used any of our builds. Put on one zero, their energies agreed within 0.13 meV per atom in nine of ten, but about one magnetic run in fifty ended in another state."}, "notes": ["The moments are spins alone, and a site's is that within a sphere whose radius is about 0.4 of its atom's shortest bond.", "A label such as La1 counts that element's sites, in the structure's order.", "The values with spin–orbit coupling rest on a further run, with no atom moved and the spins started along c. All the others leave it out.", "The polarisation is averaged over about 0.1 eV.", "r²SCAN can give a metal moments that are too large, or that the real one lacks, and can choose the wrong order."], "caution": "Some of these results are doubtful; see the notes after them.", "values": {"magnetic_order": "ferromagnetic", "kind_of_order_is_decided_in_this_method": true, "net_moment_μB_per_formula_unit": 3.73, "magnetisation_T": 0.16, "site_moments_μB": {"La1": 0.32, "La2": 0.31, "Sn": -0.06, "Sb": -0.04}, "spin_polarisation_at_fermi_level_percent": 49, "with_spin_orbit": {"sizes_of_spin_moments_μB": {"La": 0.31}, "net_spin_moment_μB_per_formula_unit": 3.66}, "without_it_on_the_same_k_points": {"sizes_of_spin_moments_μB": {"La": 0.31}, "net_spin_moment_μB_per_formula_unit": 3.66}, "list_of_orders": [{"order": "parallel spins", "energy_meV_per_magnetic_atom": 0}, {"order": "spins opposed in none of the La2–La2 pairs at 3.64 Å and all at 4.34 Å (0.3 μB on only 4/5 of the La)", "energy_meV_per_magnetic_atom": 12.1}, {"order": "spins opposed in all of the La2–La2 pairs at 3.64 Å and none at 4.34 Å (0.2 μB on only 4/5 of the La)", "energy_meV_per_magnetic_atom": 13.9}]}, "structure": {"cell": {"a": 8.581, "c": 14.556}, "sites": [["La", "4c", 0, 0, 0], ["La", "16l", 0.1615, 0.6615, 0.1491], ["Sn", "8h", 0.3628, 0.8628, 0], ["Sb", "4a", 0, 0, 0.25]], "relaxed_in": "r²SCAN", "starting_structure": "a guess, made by putting other elements into a known structure and scaling its cell"}, "ground_state": {"method": "r²SCAN", "program": "dft", "energy_above_hull_meV_per_atom": 40}, "notes_on_the_results": {"notes": ["By their coarse meshes of k-points, the list's energies can be several meV off.", "This is the lowest state found from 16 collinear starts. The list's distances and energies, per La, are from rougher runs with fewer k-points, on the structure relaxed from parallel spins. With the two compared states relaxed and with the full k-points, the best other state lies 10.7 meV per La higher. The list leaves out further states, from +28 up."]}}